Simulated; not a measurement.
{"material": "P-3m1 BaMg₂P₂(10-11) on P6₃22 SrTa₄O₁₁(11-22)", "family": "junctions of semiconductors and insulators", "design": {"substrate": "SrTa4O11", "film": "BaMg2P2", "fit": 1}, "method": "One abrupt interface between two stoichiometric slabs in vacuum, at 0 K, with the film strained to the substrate. Indices are on the axes of each space group's standard setting. Each crystal was relaxed beforehand in r²SCAN+rVV10 in VASP. The learned potential PET-MAD ranked its faces and endings, and with D3 chose the arrangement, and but for magnetic metals and some other magnets set the film's thinning and inner displacements and each slab's far face, which DFT holds as they are. r²SCAN+rVV10 in our DFT code (PAW, 480 eV, dipole correction) relaxed up to 6 Å on each side of the interface, and the same atoms of each slab alone, for up to three pairs of endings. The values are those of the pair with the highest work of separation less the cost of its two cuts, which is the potential's less what the bare slabs gain in DFT. Band edges are those of the unstrained bulk crystals in HSE06, plus any spin–orbit shift from r²SCAN in VASP, lined up by the atoms' potentials in each slab's middle, and followed to the interface along any field there.", "check_against_measurements": {"summary": "The valence offsets were compared with published measurements on 103 pairs, whatever face was measured, and the conduction offsets on 40, many of them derived from measured gaps. They were 0.91 and 0.93 eV off (root mean square). Half of the valence offsets were within 0.38 eV, but 19 missed by over 1 eV, and the worst by 3.9 eV. Sorted afterwards, those with a face that is said to be made neutral by a partly filled plane, or with a warning of a field, did no better than predicting no change, and those with a gap of over 6 eV were about 1.2 eV off. The work and the dipole are unchecked. About a fifth of the library was added after this comparison: most of its magnets, ordered alloys and semimetals, every crystal of over 24 atoms, and those with Pr, Nd or a noble gas.", "properties": {"valence offset": {"bar": "missed, with a mean error in a change of 0.92 eV, against a bar of 0.35 and 1.76 for predicting no change", "least_change_taken_as_resolved": "0.95 eV"}, "conduction offset": {"bar": "missed, with a mean error in a change of 0.70 eV, against a bar of 0.35 and 1.42 for predicting no change", "least_change_taken_as_resolved": "0.95 eV"}}}, "warnings": ["Only those faces of SrTa₄O₁₁ that have small cells were tried, so it may have one of lower energy.", "Nothing tests how far the two crystals would react in time, or whether this interface could be grown. Other faces, endings or oxygen contents can give very different values."], "caution": "Some of these results are doubtful; see the notes after them.", "substrate": {"formula": "SrTa4O11", "space_group": "P6_322", "lattice_lengths_A": [6.243, 6.243, 12.349], "face": "(11-22)", "cells_in_the_ending": 1, "outer_planes_before_relaxing": "O₂, O₂ at 0.4 Å, TaO₄ at 0.8 Å, Ta₂O at 1.2 Å (the cut goes through a plane of O₅, and leaves it partly filled, with O₂)", "on_the_relaxed_bare_face": "each element's outermost atom lies at a depth of 0.0 Å for O, 1.1 Å for Ta and 1.3 Å for Sr", "hse06_gap_eV": 4.91, "r2scan_rvv10_gap_without_spin_orbit_coupling_eV": 4.09, "spin_orbit_coupling_included": true, "bare_ionisation_energy_eV": 8.21, "bare_electron_affinity_eV": 3.29}, "film": {"formula": "BaMg2P2", "space_group": "P-3m1", "lattice_lengths_A": [4.35, 4.35, 7.578], "face": "(10-11)", "cells_in_the_ending": 1, "outer_planes_before_relaxing": "Mg, BaP at 0.9 Å, P at 1.2 Å, Mg at 2.0 Å", "on_the_relaxed_bare_face": "each element's outermost atom lies at a depth of 0.0 Å for Mg, 0.4 Å for P and 0.5 Å for Ba", "note": "The lattice lengths are the unstrained crystal's, and the bare levels the strained film's.", "hse06_gap_eV": 1.76, "r2scan_rvv10_gap_without_spin_orbit_coupling_eV": 1.44, "spin_orbit_coupling_included": true, "bare_ionisation_energy_eV": 4.09, "bare_electron_affinity_eV": 2.33}, "fit": "4 cells of BaMg₂P₂(10-11) on 1 of SrTa₄O₁₁(11-22), with [01-1-1] along [1-100], in 149.6 Å² and 364 atoms; the film is strained by +1.2% and +0.4% in the plane and −0.1% along its normal", "values": {"valence_offset_eV": 3.46, "conduction_offset_eV": 0.31, "work_of_separation_J_per_m2": 0.92, "shortest_distance_across_A": 1.93, "interface_dipole_eV": -0.65, "alignment": "staggered (type II), with the lower conduction edge in SrTa₄O₁₁ and the higher valence edge in BaMg₂P₂"}, "standard_errors": {}, "definitions": {"valence_offset_eV": "The film's valence edge less the substrate's.", "conduction_offset_eV": "The film's conduction edge less the substrate's.", "work_of_separation_J_per_m2": "The energy to part the interface into two relaxed slabs, with the film still strained.", "shortest_distance_across_A": "The shortest distance between an atom of the substrate and one of the film.", "interface_dipole_eV": "How far joining raises the film's levels against the substrate's, from where a common vacuum level puts them."}, "search": ["the learned potential PET-MAD, with D3's dispersion, relaxed 64 placings of 2 pairs of endings, and has a work of separation of 0.97 J/m² for this one", "SrTa₄O₁₁ ends, before relaxing and in one cell of its face, in O₂, O₂ at 0.4 Å, TaO₄ at 0.8 Å, Ta₂O at 1.2 Å (the cut goes through a plane of O₅, and leaves it partly filled, with O₂)", "BaMg₂P₂ ends, before relaxing and in one cell of its face, in Mg, BaP at 0.9 Å, P at 1.2 Å, Mg at 2.0 Å"], "other_endings": ["in the same DFT with SrTa₄O₁₁ ending in O, O₂ at 0.4 Å, O₂ at 0.8 Å, TaO₃ at 1.2 Å (the cut goes through a plane of TaO₅, and leaves it partly filled, with O), which ranks 0.24 J/m² behind: valence offset +3.28 eV, conduction offset +0.13 eV, dipole −1.61 eV and work of separation 0.76 J/m², with a bare ionisation energy of 8.98 eV for SrTa₄O₁₁ and P–O nearest across (its joined cell's furthest atom, of O, moved 2.59 Å; less sure, for a field in a slab, next to no gap in the joined cell, a rearranged joined cell and a rearranged bare slab)"], "bonding": "shortest distance across 1.93 Å (Mg–O, the film's atom first); contacts within 1.17 times their covalent radii and 0.7 Å of both atoms' shortest: Mg–O 3.3 per nm² at 1.93–2.31 Å, P–Ta 1.3 per nm² at 2.47–2.82 Å, Ba–O 3.3 per nm² at 2.53–3.11 Å, P–Sr 0.7 per nm² at 3.50 Å", "structure": {"cell_A": [[10.814, 0.0, 0.0], [0.0, 13.837, 0.0], [0.0, 0.0, 56.0]], "symbols": "O O O O O O O O Ta Ta Ta O O O Sr Sr Ta Ta O O O Ta Ta Ta O O O O O O O O O O O O O O O O Ta Ta Ta O O O Sr Sr Ta Ta O O O Ta Ta Ta O O O O O O O O O O O O O O O O Ta Ta Ta O O O Sr Sr Ta Ta O O O Ta Ta Ta O O O O O O O O O O O O O O O O Ta Ta Ta O O O Sr Sr Ta Ta O O O Ta Ta Ta O O O O O O O O O O O O O O O O Ta Ta Ta O O O Sr Sr Ta Ta O O O Ta Ta Ta O O O O O O O O O O O O O O O O Ta Ta Ta O O O Sr Sr Ta Ta O O O Ta Ta Ta O O O O O O O O O O O O O O O O Ta Ta Ta O O O Sr Sr Ta Ta O O O Ta Ta Ta O O O O O O O O Mg P Ba P Mg Mg P Ba P Mg Mg P Ba P Mg Mg P Ba P Mg Mg P Ba P Mg Mg P Ba P Mg Mg P Ba P Mg Mg P Ba P Mg Mg P Ba P Mg Mg P Ba P Mg Mg P Ba P Mg Mg P Ba P Mg Mg P Ba P Mg Mg P Ba P Mg Mg P Ba P Mg Mg P Ba P Mg Mg P Ba P Mg Mg P Ba P Mg Mg P Ba P Mg Mg P Ba P Mg Mg P Ba P Mg Mg P Ba P Mg Mg P Ba P Mg Mg P Ba P Mg Mg P Ba P Mg Mg P Ba P Mg Mg P Ba P Mg Mg P Ba P Mg", "substrate_atoms": 224, "positions_from_the_learned_potential_A": [[1.37, 1.08, 6.73], [7.37, 13.41, 6.82], [8.91, 1.84, 7.16], [5.07, 10.75, 7.13], [3.23, 12.97, 7.41], [7.29, 6.02, 7.53], [9.11, 8.12, 7.63], [1.43, 8.2, 7.61], [10.69, 1.39, 7.85], [3.09, 0.97, 7.89], [7.04, 1.03, 7.8], [3.02, 5.88, 7.85], [5.12, 1.24, 7.57], [0.28, 5.71, 8.08], [7.25, 11.32, 8.09], [8.86, 4.39, 8.25], [1.79, 4.56, 8.4], [3.87, 11.33, 8.31], [5.31, 7.78, 8.3], [0.22, 3.14, 8.36], [2.87, 2.95, 8.05], [7.36, 7.42, 8.63], [3.47, 7.61, 8.72], [10.75, 7.69, 8.51], [1.41, 0.74, 9.14], [9.72, 0.15, 8.96], [7.27, 2.64, 9.12], [3.32, 9.56, 8.97], [5.18, 12.03, 9.46], [7.09, 13.81, 9.42], [9.03, 6.63, 9.55], [2.34, 11.92, 9.72], [7.66, 9.3, 9.59], [1.69, 7.41, 9.9], [3.69, 0.58, 9.75], [10.42, 9.12, 9.87], [8.67, 11.66, 10.19], [2.02, 4.6, 10.22], [4.0, 6.78, 10.39], [6.68, 6.72, 10.37], [5.45, 13.62, 10.66], [9.01, 13.48, 10.66], [2.01, 13.47, 10.72], [8.5, 4.37, 10.76], [0.06, 13.33, 11.14], [5.73, 4.22, 11.08], [1.73, 9.82, 11.0], [3.62, 2.92, 11.13], [7.25, 2.94, 11.03], [8.92, 9.8, 10.95], [0.01, 6.24, 11.29], [5.7, 1.58, 11.19], [8.49, 1.4, 11.32], [1.91, 6.23, 11.5], [8.93, 6.18, 11.48], [5.43, 6.05, 11.68], [6.7, 12.92, 11.84], [4.02, 12.98, 11.79], [2.09, 1.17, 11.97], [8.78, 8.08, 11.91], [10.45, 10.66, 12.09], [1.82, 12.19, 12.32], [3.6, 5.27, 12.27], [7.74, 10.42, 12.49], [2.34, 7.77, 12.5], [7.21, 6.02, 12.68], [9.01, 12.93, 12.68], [5.07, 7.62, 12.8], [3.41, 10.15, 13.01], [7.41, 3.22, 13.04], [9.48, 5.29, 13.18], [1.33, 5.29, 13.18], [10.81, 12.15, 13.28], [3.47, 12.05, 13.49], [7.34, 12.05, 13.49], [3.07, 2.96, 13.56], [5.41, 11.86, 13.87], [0.34, 2.8, 13.87], [7.21, 8.39, 13.88], [9.01, 1.47, 13.88], [1.8, 1.47, 13.88], [3.6, 8.39, 13.88], [5.41, 4.92, 13.9], [0.34, 0.14, 13.9], [3.07, 13.82, 14.21], [7.34, 4.73, 14.28], [3.47, 4.73, 14.28], [10.81, 4.63, 14.49], [1.33, 11.49, 14.59], [9.48, 11.49, 14.59], [7.41, 13.56, 14.73], [3.41, 6.62, 14.76], [5.07, 9.16, 14.97], [7.21, 10.76, 15.08], [9.01, 3.84, 15.08], [2.34, 9.01, 15.27], [7.74, 6.36, 15.28], [1.8, 4.61, 15.47], [3.6, 11.53, 15.47], [10.48, 6.21, 15.59], [8.81, 8.74, 15.79], [2.0, 1.81, 15.82], [4.07, 3.88, 15.96], [6.74, 3.88, 15.96], [5.41, 10.74, 16.07], [8.88, 10.64, 16.27], [1.94, 10.64, 16.27], [8.48, 1.55, 16.35], [10.81, 10.45, 16.65], [5.74, 1.39, 16.65], [1.8, 6.98, 16.67], [3.6, 0.06, 16.67], [7.21, 0.06, 16.67], [9.01, 6.98, 16.67], [10.81, 3.51, 16.69], [5.74, 12.57, 16.69], [8.48, 12.41, 17.0], [1.94, 3.32, 17.07], [8.88, 3.32, 17.07], [5.41, 3.22, 17.27], [6.74, 10.08, 17.38], [4.07, 10.08, 17.38], [2.0, 12.15, 17.52], [8.81, 5.22, 17.55], [10.48, 7.75, 17.75], [1.8, 9.35, 17.87], [3.6, 2.44, 17.87], [7.74, 7.6, 18.06], [2.34, 4.95, 18.07], [7.21, 3.2, 18.26], [9.01, 10.12, 18.26], [5.07, 4.8, 18.37], [3.41, 7.34, 18.58], [7.41, 0.4, 18.61], [9.48, 2.47, 18.75], [1.33, 2.47, 18.75], [10.81, 9.34, 18.85], [3.47, 9.23, 19.06], [7.34, 9.23, 19.06], [3.07, 0.14, 19.13], [5.41, 9.04, 19.44], [0.34, 13.82, 19.44], [7.21, 5.57, 19.46], [9.01, 12.49, 19.46], [1.8, 12.49, 19.46], [3.6, 5.57, 19.46], [0.34, 11.16, 19.48], [5.41, 2.1, 19.48], [3.07, 11.01, 19.78], [7.34, 1.91, 19.85], [3.47, 1.91, 19.85], [10.81, 1.81, 20.06], [1.33, 8.67, 20.16], [9.48, 8.67, 20.16], [7.41, 10.74, 20.3], [3.41, 3.81, 20.33], [5.07, 6.35, 20.54], [7.21, 7.95, 20.66], [9.01, 1.03, 20.66], [2.3, 6.2, 20.83], [7.72, 3.52, 20.94], [1.81, 1.78, 21.07], [3.58, 8.77, 21.06], [10.39, 3.37, 21.23], [8.74, 5.88, 21.51], [2.11, 12.84, 21.39], [4.08, 0.99, 21.52], [6.78, 0.99, 21.52], [5.38, 7.98, 21.53], [8.99, 7.79, 21.87], [1.96, 7.78, 21.84], [8.49, 12.53, 21.98], [0.04, 7.79, 22.13], [5.73, 12.35, 22.14], [1.75, 4.11, 22.23], [3.58, 11.09, 22.31], [7.26, 10.98, 22.26], [8.98, 4.11, 22.36], [5.72, 9.76, 22.27], [10.76, 0.78, 22.22], [8.5, 9.51, 22.63], [1.86, 0.42, 22.68], [8.82, 0.52, 22.59], [5.36, 0.27, 22.69], [6.68, 7.36, 22.93], [3.95, 7.31, 22.88], [2.04, 9.38, 23.31], [8.68, 2.36, 23.23], [10.48, 4.79, 23.43], [1.73, 6.5, 23.37], [3.74, 13.38, 23.72], [7.74, 4.69, 23.98], [2.26, 2.0, 23.75], [7.1, 0.22, 23.8], [9.12, 7.12, 23.91], [5.23, 2.01, 23.79], [3.42, 4.43, 24.04], [7.38, 11.25, 24.17], [9.44, 13.6, 24.4], [1.03, 13.06, 23.85], [0.04, 6.26, 24.71], [3.41, 6.33, 24.54], [7.12, 6.43, 24.47], [3.21, 11.03, 25.53], [5.3, 6.15, 24.96], [0.42, 10.9, 25.33], [7.17, 2.6, 25.3], [8.95, 9.45, 25.18], [1.87, 9.46, 25.17], [3.86, 2.64, 24.84], [0.41, 8.19, 25.29], [5.7, 12.64, 25.78], [3.2, 8.16, 25.55], [7.62, 12.9, 25.3], [3.78, 12.88, 25.92], [0.07, 12.73, 25.51], [1.89, 5.89, 25.66], [10.15, 5.4, 26.09], [7.52, 7.51, 25.92], [3.7, 1.05, 25.95], [4.99, 3.54, 25.99], [9.05, 11.88, 26.18], [7.72, 0.52, 26.43], [1.8, 13.27, 26.15], [4.32, 4.41, 49.27], [3.93, 1.94, 48.9], [7.28, 2.15, 48.78], [2.43, 5.87, 48.46], [2.01, 3.43, 47.64], [4.29, 1.67, 46.31], [6.63, 2.64, 45.57], [1.82, 6.33, 45.32], [2.44, 3.1, 45.1], [4.76, 4.07, 44.37], [6.99, 2.37, 42.94], [6.62, 13.72, 42.16], [1.82, 3.57, 41.97], [5.12, 3.8, 41.78], [4.75, 1.31, 41.0], [6.98, 13.45, 39.57], [1.2, 4.04, 38.79], [4.51, 4.27, 38.6], [5.11, 1.05, 38.41], [7.44, 2.01, 37.63], [1.56, 3.77, 36.2], [3.89, 4.74, 35.42], [4.49, 1.52, 35.23], [7.8, 1.75, 35.04], [2.02, 6.17, 34.26], [4.25, 4.47, 32.83], [3.88, 1.95, 32.08], [7.21, 2.25, 31.89], [2.36, 5.9, 31.69], [1.98, 3.45, 30.9], [4.28, 1.82, 29.53], [6.63, 2.74, 28.85], [1.61, 6.4, 28.15], [2.39, 3.19, 28.38], [4.74, 4.19, 27.8], [1.61, 0.96, 49.27], [1.23, 12.32, 48.9], [4.57, 12.53, 48.78], [10.54, 2.41, 48.46], [10.12, 13.8, 47.64], [1.58, 12.05, 46.31], [3.93, 13.01, 45.57], [9.93, 2.87, 45.32], [10.55, 13.47, 45.1], [2.06, 0.61, 44.37], [4.29, 12.75, 42.94], [3.92, 10.26, 42.16], [9.93, 0.11, 41.97], [2.42, 0.34, 41.78], [2.05, 11.69, 41.0], [4.27, 9.99, 39.57], [9.31, 0.58, 38.79], [1.8, 0.81, 38.6], [2.41, 11.42, 38.41], [4.74, 12.39, 37.63], [9.67, 0.31, 36.2], [1.19, 1.28, 35.42], [1.79, 11.89, 35.23], [5.1, 12.13, 35.04], [10.13, 2.71, 34.26], [1.55, 1.01, 32.83], [1.18, 12.37, 31.97], [4.47, 12.55, 31.8], [10.49, 2.45, 31.65], [10.13, 0.0, 30.85], [1.57, 12.06, 29.34], [3.87, 12.95, 28.47], [9.88, 3.17, 28.27], [10.56, 13.62, 28.19], [2.08, 0.86, 27.55], [9.72, 11.33, 49.27], [9.34, 8.86, 48.9], [1.87, 9.07, 48.78], [7.84, 12.79, 48.46], [7.41, 10.35, 47.64], [9.7, 8.59, 46.31], [1.22, 9.55, 45.57], [7.23, 13.25, 45.32], [7.84, 10.02, 45.1], [10.17, 10.99, 44.37], [1.58, 9.29, 42.94], [1.21, 6.8, 42.16], [7.22, 10.49, 41.97], [10.53, 10.72, 41.78], [10.16, 8.23, 41.0], [1.57, 6.53, 39.57], [6.61, 10.96, 38.79], [9.91, 11.19, 38.6], [10.52, 7.96, 38.41], [2.03, 8.93, 37.63], [6.96, 10.69, 36.2], [9.3, 11.66, 35.42], [9.9, 8.43, 35.23], [2.39, 8.67, 35.04], [7.43, 13.09, 34.26], [9.66, 11.39, 32.83], [9.3, 8.94, 32.12], [1.8, 9.12, 31.74], [7.81, 12.83, 31.7], [7.37, 10.32, 30.94], [9.63, 8.61, 29.55], [1.11, 9.66, 28.46], [7.06, 13.37, 28.65], [7.67, 9.99, 28.44], [9.81, 11.18, 27.99], [7.02, 7.87, 49.27], [6.63, 5.4, 48.9], [9.98, 5.61, 48.78], [5.14, 9.33, 48.46], [4.71, 6.89, 47.64], [6.99, 5.13, 46.31], [9.33, 6.1, 45.57], [4.53, 9.79, 45.32], [5.14, 6.56, 45.1], [7.47, 7.53, 44.37], [9.69, 5.83, 42.94], [9.32, 3.34, 42.16], [4.52, 7.03, 41.97], [7.83, 7.26, 41.78], [7.45, 4.77, 41.0], [9.68, 3.07, 39.57], [3.91, 7.5, 38.79], [7.21, 7.73, 38.6], [7.81, 4.51, 38.41], [10.14, 5.47, 37.63], [4.26, 7.23, 36.2], [6.6, 8.2, 35.42], [7.2, 4.98, 35.23], [10.5, 5.21, 35.04], [4.72, 9.63, 34.26], [6.95, 7.93, 32.83], [6.56, 5.46, 32.2], [9.91, 5.68, 31.93], [5.06, 9.38, 31.68], [4.66, 6.9, 30.95], [6.91, 5.17, 29.68], [9.19, 6.18, 29.03], [4.44, 9.65, 27.92], [5.03, 6.58, 28.48], [7.34, 7.48, 27.86]], "relaxed_positions_A": [[1.37, 1.08, 6.73], [7.37, 13.41, 6.82], [8.91, 1.84, 7.16], [5.07, 10.75, 7.13], [3.23, 12.97, 7.41], [7.29, 6.02, 7.53], [9.11, 8.12, 7.63], [1.43, 8.2, 7.61], [10.69, 1.39, 7.85], [3.09, 0.97, 7.89], [7.04, 1.03, 7.8], [3.02, 5.88, 7.85], [5.12, 1.24, 7.57], [0.28, 5.71, 8.08], [7.25, 11.32, 8.09], [8.86, 4.39, 8.25], [1.79, 4.56, 8.4], [3.87, 11.33, 8.31], [5.31, 7.78, 8.3], [0.22, 3.14, 8.36], [2.87, 2.95, 8.05], [7.36, 7.42, 8.63], [3.47, 7.61, 8.72], [10.75, 7.69, 8.51], [1.41, 0.74, 9.14], [9.72, 0.15, 8.96], [7.27, 2.64, 9.12], [3.32, 9.56, 8.97], [5.18, 12.03, 9.46], [7.09, 13.81, 9.42], [9.03, 6.63, 9.55], [2.34, 11.92, 9.72], [7.66, 9.3, 9.59], [1.69, 7.41, 9.9], [3.69, 0.58, 9.75], [10.42, 9.12, 9.87], [8.67, 11.66, 10.19], [2.02, 4.6, 10.22], [4.0, 6.78, 10.39], [6.68, 6.72, 10.37], [5.45, 13.62, 10.66], [9.01, 13.48, 10.66], [2.01, 13.47, 10.72], [8.5, 4.37, 10.76], [0.06, 13.33, 11.14], [5.73, 4.22, 11.08], [1.73, 9.82, 11.0], [3.62, 2.92, 11.13], [7.25, 2.94, 11.03], [8.92, 9.8, 10.95], [0.01, 6.24, 11.29], [5.7, 1.58, 11.19], [8.49, 1.4, 11.32], [1.91, 6.23, 11.5], [8.93, 6.18, 11.48], [5.43, 6.05, 11.68], [6.7, 12.92, 11.84], [4.02, 12.98, 11.79], [2.09, 1.17, 11.97], [8.78, 8.08, 11.91], [10.45, 10.66, 12.09], [1.82, 12.19, 12.32], [3.6, 5.27, 12.27], [7.74, 10.42, 12.49], [2.34, 7.77, 12.5], [7.21, 6.02, 12.68], [9.01, 12.93, 12.68], [5.07, 7.62, 12.8], [3.41, 10.15, 13.01], [7.41, 3.22, 13.04], [9.48, 5.29, 13.18], [1.33, 5.29, 13.18], [10.81, 12.15, 13.28], [3.47, 12.05, 13.49], [7.34, 12.05, 13.49], [3.07, 2.96, 13.56], [5.41, 11.86, 13.87], [0.34, 2.8, 13.87], [7.21, 8.39, 13.88], [9.01, 1.47, 13.88], [1.8, 1.47, 13.88], [3.6, 8.39, 13.88], [5.41, 4.92, 13.9], [0.34, 0.14, 13.9], [3.07, 13.82, 14.21], [7.34, 4.73, 14.28], [3.47, 4.73, 14.28], [10.81, 4.63, 14.49], [1.33, 11.49, 14.59], [9.48, 11.49, 14.59], [7.41, 13.56, 14.73], [3.41, 6.62, 14.76], [5.07, 9.16, 14.97], [7.21, 10.76, 15.08], [9.01, 3.84, 15.08], [2.34, 9.01, 15.27], [7.74, 6.36, 15.28], [1.8, 4.61, 15.47], [3.6, 11.53, 15.47], [10.48, 6.21, 15.59], [8.81, 8.74, 15.79], [2.0, 1.81, 15.82], [4.07, 3.88, 15.96], [6.74, 3.88, 15.96], [5.41, 10.74, 16.07], [8.88, 10.64, 16.27], [1.94, 10.64, 16.27], [8.48, 1.55, 16.35], [10.81, 10.45, 16.65], [5.74, 1.39, 16.65], [1.8, 6.98, 16.67], [3.6, 0.06, 16.67], [7.21, 0.06, 16.67], [9.01, 6.98, 16.67], [10.81, 3.51, 16.69], [5.74, 12.57, 16.69], [8.48, 12.41, 17.0], [1.94, 3.32, 17.07], [8.88, 3.32, 17.07], [5.41, 3.22, 17.27], [6.74, 10.08, 17.38], [4.07, 10.08, 17.38], [2.0, 12.15, 17.52], [8.81, 5.22, 17.55], [10.48, 7.75, 17.75], [1.8, 9.35, 17.87], [3.6, 2.44, 17.87], [7.74, 7.6, 18.06], [2.34, 4.95, 18.07], [7.21, 3.2, 18.26], [9.01, 10.12, 18.26], [5.07, 4.8, 18.37], [3.41, 7.34, 18.58], [7.41, 0.4, 18.61], [9.48, 2.47, 18.75], [1.33, 2.47, 18.75], [10.81, 9.34, 18.85], [3.47, 9.23, 19.06], [7.34, 9.23, 19.06], [3.07, 0.14, 19.13], [5.41, 9.04, 19.44], [0.34, 13.82, 19.44], [7.21, 5.57, 19.46], [9.01, 12.49, 19.46], [1.8, 12.49, 19.46], [3.6, 5.57, 19.46], [0.34, 11.16, 19.48], [5.41, 2.1, 19.48], [3.07, 11.01, 19.78], [7.34, 1.91, 19.85], [3.47, 1.91, 19.85], [10.81, 1.81, 20.06], [1.33, 8.67, 20.16], [9.48, 8.67, 20.16], [7.41, 10.74, 20.3], [3.41, 3.81, 20.33], [5.07, 6.35, 20.54], [7.21, 7.95, 20.66], [9.01, 1.03, 20.66], [2.31, 6.21, 20.82], [7.72, 3.52, 20.9], [1.81, 1.77, 21.05], [3.58, 8.77, 21.06], [10.4, 3.37, 21.21], [8.74, 5.88, 21.49], [2.1, 12.84, 21.36], [4.11, 1.03, 21.49], [6.79, 0.99, 21.51], [5.38, 7.98, 21.56], [8.98, 7.79, 21.89], [1.96, 7.79, 21.87], [8.49, 12.53, 21.96], [0.04, 7.77, 22.13], [5.73, 12.36, 22.15], [1.77, 4.1, 22.25], [3.56, 11.09, 22.35], [7.24, 11.01, 22.27], [8.99, 4.12, 22.35], [5.71, 9.76, 22.25], [10.75, 0.78, 22.19], [8.49, 9.52, 22.61], [1.86, 0.42, 22.69], [8.81, 0.52, 22.58], [5.33, 0.29, 22.71], [6.69, 7.36, 22.92], [3.96, 7.29, 22.89], [2.05, 9.34, 23.33], [8.68, 2.36, 23.2], [10.48, 4.79, 23.4], [1.74, 6.47, 23.36], [3.72, 13.39, 23.62], [7.74, 4.69, 23.92], [2.25, 1.98, 23.75], [7.08, 0.22, 23.8], [9.11, 7.13, 23.88], [5.19, 1.99, 23.82], [3.39, 4.41, 24.1], [7.37, 11.24, 24.16], [9.43, 13.6, 24.37], [1.02, 13.06, 23.84], [0.04, 6.24, 24.71], [3.39, 6.33, 24.56], [7.12, 6.43, 24.47], [3.2, 10.99, 25.57], [5.3, 6.13, 24.92], [0.41, 10.88, 25.26], [7.17, 2.6, 25.3], [8.93, 9.44, 25.18], [1.85, 9.44, 25.23], [3.83, 2.63, 24.91], [0.4, 8.17, 25.29], [5.69, 12.65, 25.79], [3.18, 8.12, 25.56], [7.59, 12.91, 25.32], [3.75, 12.84, 26.04], [0.05, 12.7, 25.49], [1.84, 5.87, 25.65], [10.1, 5.35, 26.04], [7.5, 7.51, 25.9], [3.7, 1.0, 25.96], [5.02, 3.51, 26.0], [9.06, 11.89, 26.16], [7.75, 0.53, 26.41], [1.8, 13.22, 26.13], [4.29, 4.42, 49.26], [3.9, 1.95, 48.89], [7.25, 2.16, 48.78], [2.4, 5.88, 48.45], [1.98, 3.43, 47.63], [4.26, 1.68, 46.31], [6.6, 2.64, 45.56], [1.8, 6.34, 45.31], [2.41, 3.1, 45.1], [4.73, 4.08, 44.36], [6.96, 2.38, 42.93], [6.59, 13.72, 42.15], [1.79, 3.58, 41.96], [5.09, 3.81, 41.77], [4.72, 1.32, 40.99], [6.95, 13.46, 39.56], [1.17, 4.05, 38.78], [4.48, 4.28, 38.59], [5.08, 1.05, 38.4], [7.41, 2.02, 37.62], [1.53, 3.78, 36.19], [3.86, 4.75, 35.41], [4.47, 1.52, 35.22], [7.77, 1.76, 35.03], [1.99, 6.18, 34.25], [4.22, 4.48, 32.82], [3.85, 1.96, 32.04], [7.2, 2.26, 31.9], [2.33, 5.9, 31.65], [1.97, 3.44, 30.86], [4.29, 1.85, 29.51], [6.64, 2.74, 28.81], [1.6, 6.39, 28.18], [2.4, 3.18, 28.27], [4.76, 4.19, 27.79], [1.59, 0.96, 49.26], [1.2, 12.32, 48.89], [4.54, 12.53, 48.78], [10.51, 2.42, 48.45], [10.09, 13.81, 47.63], [1.56, 12.06, 46.31], [3.9, 13.02, 45.56], [9.91, 2.88, 45.31], [10.52, 13.48, 45.1], [2.03, 0.62, 44.36], [4.26, 12.75, 42.93], [3.89, 10.27, 42.15], [9.9, 0.12, 41.96], [2.39, 0.35, 41.77], [2.02, 11.7, 40.99], [4.25, 10.0, 39.56], [9.28, 0.59, 38.78], [1.78, 0.82, 38.59], [2.38, 11.43, 38.4], [4.71, 12.4, 37.62], [9.64, 0.32, 36.19], [1.16, 1.29, 35.41], [1.76, 11.9, 35.22], [5.07, 12.13, 35.03], [10.1, 2.72, 34.25], [1.52, 1.02, 32.82], [1.16, 12.37, 31.94], [4.46, 12.54, 31.85], [10.47, 2.46, 31.6], [10.11, 0.01, 30.86], [1.53, 12.03, 29.34], [3.86, 12.93, 28.5], [9.86, 3.18, 28.26], [10.55, 13.61, 28.14], [2.03, 0.83, 27.55], [9.7, 11.34, 49.26], [9.31, 8.87, 48.89], [1.84, 9.07, 48.78], [7.81, 12.8, 48.45], [7.38, 10.35, 47.63], [9.67, 8.6, 46.31], [1.2, 9.56, 45.56], [7.2, 13.26, 45.31], [7.81, 10.02, 45.1], [10.14, 11.0, 44.36], [1.56, 9.29, 42.93], [1.19, 6.81, 42.15], [7.2, 10.5, 41.96], [10.5, 10.73, 41.77], [10.13, 8.24, 40.99], [1.54, 6.54, 39.56], [6.58, 10.97, 38.78], [9.89, 11.2, 38.59], [10.49, 7.97, 38.4], [2.01, 8.94, 37.62], [6.94, 10.7, 36.19], [9.27, 11.67, 35.41], [9.87, 8.44, 35.22], [2.37, 8.67, 35.03], [7.4, 13.1, 34.25], [9.63, 11.4, 32.82], [9.28, 8.95, 32.08], [1.78, 9.11, 31.76], [7.78, 12.84, 31.67], [7.35, 10.32, 30.91], [9.59, 8.58, 29.53], [1.09, 9.65, 28.38], [7.06, 13.39, 28.65], [7.65, 10.0, 28.38], [9.8, 11.16, 27.96], [6.99, 7.88, 49.26], [6.61, 5.41, 48.89], [9.95, 5.62, 48.78], [5.11, 9.34, 48.45], [4.68, 6.89, 47.63], [6.96, 5.14, 46.31], [9.31, 6.1, 45.56], [4.5, 9.8, 45.31], [5.11, 6.56, 45.1], [7.44, 7.54, 44.36], [9.67, 5.84, 42.93], [9.3, 3.35, 42.15], [4.49, 7.04, 41.96], [7.8, 7.27, 41.77], [7.43, 4.78, 40.99], [9.65, 3.08, 39.56], [3.88, 7.51, 38.78], [7.18, 7.74, 38.59], [7.79, 4.51, 38.4], [10.12, 5.48, 37.62], [4.23, 7.24, 36.19], [6.57, 8.21, 35.41], [7.17, 4.98, 35.22], [10.48, 5.21, 35.03], [4.7, 9.64, 34.25], [6.92, 7.94, 32.82], [6.53, 5.46, 32.18], [9.89, 5.68, 31.92], [5.03, 9.39, 31.64], [4.65, 6.89, 30.92], [6.92, 5.17, 29.68], [9.19, 6.16, 28.98], [4.45, 9.61, 27.97], [5.02, 6.58, 28.44], [7.35, 7.47, 27.84]], "largest_force_eV_per_A": 0.028}, "notes_on_the_results": {"warnings": ["SrTa₄O₁₁'s bare levels, and so the dipole, are those of its partly filled plane, and may be far from a real surface's. So may the line-up, where the crystals hardly bond."]}, "run_times": ["structure search with the learned potential PET-MAD and D3 (364 atoms): 1,391 s on 16 vCPUs (Intel Xeon).", "r²SCAN+rVV10 potentials and edges of a bulk crystal in our DFT code, 2 runs (5 to 32 atoms): 4 to 9 s each on 16 vCPUs (AMD EPYC).", "HSE06 band edges of a bulk crystal in our DFT code (32 atoms): 24 s on 60 vCPUs (AMD EPYC).", "HSE06 band edges of a bulk crystal in our DFT code (5 atoms): 8 s on 16 vCPUs (AMD EPYC).", "r²SCAN+rVV10 relaxation of a slab in our DFT code, 5 runs (140 to 364 atoms): 154 to 3,817 s each on 16 vCPUs (Intel Xeon).", "r²SCAN+rVV10 single point of a slab in our DFT code, 5 runs (140 to 364 atoms): 144 to 1,143 s each on 16 vCPUs (Intel Xeon)."]}